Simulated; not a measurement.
{"series": "Adsorption of single atoms on fluorinated monoclinic ZrO₂(-111), with 18.0 F per nm²", "what_changes": "the element", "about": "These values are gathered from the members' own records, and the series may have further members that aren't given here. A pair of members is compared in the methods that have both. The methods disagree on it if two put it in opposite orders, each by more than any stated margin, and it's otherwise too close to tell if one is within that margin. Signs are counted likewise. A percentage is null where the mean size is within the margin. Agreement between methods doesn't show that they're right.", "quantities": [{"quantity": "adsorption energy, in eV", "methods_and_checks": ["Plane-wave PAW DFT, with one adsorbate in a periodic slab's cell. A learned potential proposed the poses, r²SCAN+rVV10 relaxed the best, and the other functionals took its lowest structure, which they relaxed again on metals and left as it was elsewhere, so another form may be lower in them. Each value is for the lowest structure found in which the adsorbate stays whole, counted from the clean slab and the free adsorbate, and is negative for binding. A member that reacted in every start, or in effect in its lowest structure, is missing. Reactions weren't searched for and no barrier was calculated, so a member with no remark on a lower product may be only metastable too. Members can also differ in their cell, as each one's coverage shows, and unlike surfaces in their slab's thickness and in how fully they're ended."], "members": [{"member": "H", "note": "0.8 per nm²; H bonded to the surface's F at 1.01 Å, with 1 Zr–F bond of the slab opened; counted from a metastable form of the clean slab; its class is unchecked against measurements", "r²SCAN+rVV10": -1.08, "rev-vdW-DF2": -1.23, "RPBE-D3": -1.1, "HSE06-D3": -1.11, "ωB97M-V": -0.91}, {"member": "N", "note": "0.8 per nm²; N bonded to the surface's Zr at 2.17 Å, with 3 Zr–O and 1 Zr–F bonds of the slab opened, reaching below the outermost atoms; counted from a metastable form of the clean slab; its class is unchecked against measurements; its own record has a doubt", "r²SCAN+rVV10": -0.72, "rev-vdW-DF2": -1.17, "RPBE-D3": -1.15, "HSE06-D3": -0.69, "ωB97M-V": -0.53}, {"member": "O", "note": "0.8 per nm²; O bonded to the surface's Zr at 2.24 Å, with 2 Zr–O and 2 Zr–F bonds of the slab opened, reaching below the outermost atoms; counted from a metastable form of the clean slab; its class is unchecked against measurements", "r²SCAN+rVV10": -1.73, "rev-vdW-DF2": -2.1, "RPBE-D3": -1.73, "HSE06-D3": -1.42, "ωB97M-V": -1.59}, {"member": "F", "note": "0.8 per nm²; F bonded to the surface's Zr at 1.94 Å, with 4 Zr–O and 1 Zr–F bonds of the slab opened; counted from a metastable form of the clean slab; its class is unchecked against measurements", "r²SCAN+rVV10": -1.83, "rev-vdW-DF2": -2.29, "RPBE-D3": -2.5, "HSE06-D3": -1.55, "ωB97M-V": -1.39}, {"member": "Cl", "note": "0.8 per nm²; Cl bonded to the surface's Zr at 2.90 Å; counted from a metastable form of the clean slab; its class is unchecked against measurements", "r²SCAN+rVV10": -0.44, "rev-vdW-DF2": -0.39, "RPBE-D3": -0.12, "HSE06-D3": -0.35, "ωB97M-V": -0.28}], "agreement": {"margin": 0.05, "all methods": {"on_each_member's_sign": {"agree": 5, "disagree": 0}, "on_each_pair's_order": {"agree": 8, "disagree": 1, "too_close_to_tell": 1}}, "rev-vdW-DF2 against r²SCAN+rVV10": {"on_each_member's_sign": {"agree": 5, "disagree": 0}, "on_each_pair's_order": {"agree": 10, "disagree": 0}, "mean_difference": -0.276, "mean_absolute_difference_as_percent_of_the_mean_size": 25.5, "mean_absolute_difference_in_changes_between_members_as_percent_of_their_mean_size": 34.8}, "RPBE-D3 against r²SCAN+rVV10": {"on_each_member's_sign": {"agree": 5, "disagree": 0}, "on_each_pair's_order": {"agree": 9, "disagree": 0, "too_close_to_tell": 1}, "mean_difference": -0.16, "mean_absolute_difference_as_percent_of_the_mean_size": 24.8, "mean_absolute_difference_in_changes_between_members_as_percent_of_their_mean_size": 63.6}, "HSE06-D3 against r²SCAN+rVV10": {"on_each_member's_sign": {"agree": 5, "disagree": 0}, "on_each_pair's_order": {"agree": 10, "disagree": 0}, "mean_difference": 0.136, "mean_absolute_difference_as_percent_of_the_mean_size": 12.8, "mean_absolute_difference_in_changes_between_members_as_percent_of_their_mean_size": 24.5}, "ωB97M-V against r²SCAN+rVV10": {"on_each_member's_sign": {"agree": 5, "disagree": 0}, "on_each_pair's_order": {"agree": 9, "disagree": 1}, "mean_difference": 0.22, "mean_absolute_difference_as_percent_of_the_mean_size": 19.0, "mean_absolute_difference_in_changes_between_members_as_percent_of_their_mean_size": 16.6}}}]}